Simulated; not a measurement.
{"series": "Paramagnetic pairs with N on a site of O in hexagonal La₂O₃, at the charge +3", "what_changes": "its partner (a small v is a vacancy)", "about": "These values are gathered from the members' own records, and the series may have further members that aren't given here. A pair of members is compared in the methods that have both. The methods disagree on it if two put it in opposite orders, each by more than any stated margin, and it's otherwise too close to tell if one is within that margin. Signs are counted likewise. A percentage is null where the mean size is within the margin. Agreement between methods doesn't show that they're right.", "quantities": [{"quantity": "the principal hyperfine coupling of ¹³⁹La, for the shell and along the axis where it's largest in HSE06, in MHz", "methods_and_checks": ["These are calculated by DFT in VASP, in HSE06, a dielectric-dependent PBE0, r²SCAN and PBEsol, all at HSE06's static structure, with no spin–orbit coupling. Even in the hybrids, a small isotropic part can be off by tens of per cent or more for that reason, as each record's tests on radicals show. Each cell has one k-point. For the same spin density a coupling goes as 1/S. Against measured couplings, HSE06's median error in size was 7% for nuclei other than transition-metal guests' own, which passed our check, and 39% for those, which missed it: d³ and d⁵ ions were too small, and the d⁷ and d⁸ ions of Co, Ni and Cu too large."], "members": [{"member": "Ge_La, S = 1/2", "note": "on site 2 of O's 2 kinds (4 La at a mean 2.39 Å in the crystal)", "HSE06": -21.2, "DD-PBE0": -20.7, "r²SCAN": -18.8, "PBEsol": -15.7}, {"member": "Hf_La, S = 1/2", "note": "on site 2 of O's 2 kinds (4 La at a mean 2.39 Å in the crystal)", "HSE06": 49.4, "DD-PBE0": 49.2, "r²SCAN": 57.6, "PBEsol": 46.0}, {"member": "N_O, S = 1/2", "note": "on site 2 of O's 2 kinds (4 La at a mean 2.39 Å in the crystal) and site 2 of O's 2 kinds (4 La at a mean 2.39 Å in the crystal)", "HSE06": -52.3, "DD-PBE0": -51.6, "r²SCAN": -40.2, "PBEsol": -37.8}, {"member": "Si_La, S = 1/2", "note": "on site 2 of O's 2 kinds (4 La at a mean 2.39 Å in the crystal)", "HSE06": -22.6, "DD-PBE0": -22.0, "r²SCAN": -20.2, "PBEsol": -15.3}, {"member": "Sr_La, S = 1/2", "note": "on site 2 of O's 2 kinds (4 La at a mean 2.39 Å in the crystal)", "HSE06": 18.0, "DD-PBE0": 18.4, "r²SCAN": 21.5, "PBEsol": 22.3}, {"member": "Zr_La, S = 1/2", "note": "on site 2 of O's 2 kinds (4 La at a mean 2.39 Å in the crystal); a small coupling of Zr is rough", "HSE06": 59.3, "DD-PBE0": 59.1, "r²SCAN": 68.6, "PBEsol": 55.7}], "agreement": {"margin": 1.0, "all methods": {"on_each_member's_sign": {"agree": 6, "disagree": 0}, "on_each_pair's_order": {"agree": 14, "disagree": 0, "too_close_to_tell": 1}}, "DD-PBE0 against HSE06": {"on_each_member's_sign": {"agree": 6, "disagree": 0}, "on_each_pair's_order": {"agree": 15, "disagree": 0}, "mean_difference": 0.3, "mean_absolute_difference_as_percent_of_the_mean_size": 1.2, "mean_absolute_difference_in_changes_between_members_as_percent_of_their_mean_size": 0.9}, "r²SCAN against HSE06": {"on_each_member's_sign": {"agree": 6, "disagree": 0}, "on_each_pair's_order": {"agree": 15, "disagree": 0}, "mean_difference": 6.32, "mean_absolute_difference_as_percent_of_the_mean_size": 17.0, "mean_absolute_difference_in_changes_between_members_as_percent_of_their_mean_size": 9.1}, "PBEsol against HSE06": {"on_each_member's_sign": {"agree": 6, "disagree": 0}, "on_each_pair's_order": {"agree": 14, "disagree": 0, "too_close_to_tell": 1}, "mean_difference": 4.1, "mean_absolute_difference_as_percent_of_the_mean_size": 17.3, "mean_absolute_difference_in_changes_between_members_as_percent_of_their_mean_size": 15.2}}}, {"quantity": "the principal hyperfine coupling of ¹⁷O, for the shell and along the axis where it's largest in HSE06, in MHz", "methods_and_checks": ["These are calculated by DFT in VASP, in HSE06, a dielectric-dependent PBE0, r²SCAN and PBEsol, all at HSE06's static structure, with no spin–orbit coupling. Even in the hybrids, a small isotropic part can be off by tens of per cent or more for that reason, as each record's tests on radicals show. Each cell has one k-point. For the same spin density a coupling goes as 1/S. Against measured couplings, HSE06's median error in size was 7% for nuclei other than transition-metal guests' own, which passed our check, and 39% for those, which missed it: d³ and d⁵ ions were too small, and the d⁷ and d⁸ ions of Co, Ni and Cu too large."], "members": [{"member": "Ge_La, S = 1/2", "note": "on site 2 of O's 2 kinds (4 La at a mean 2.39 Å in the crystal)", "HSE06": -134.0, "DD-PBE0": -132.0, "r²SCAN": -145.0, "PBEsol": -111.0}, {"member": "Hf_La, S = 1/2", "note": "on site 2 of O's 2 kinds (4 La at a mean 2.39 Å in the crystal)", "HSE06": -102.0, "DD-PBE0": -100.0, "r²SCAN": -112.0, "PBEsol": -86.5}, {"member": "N_O, S = 1/2", "note": "on site 2 of O's 2 kinds (4 La at a mean 2.39 Å in the crystal) and site 2 of O's 2 kinds (4 La at a mean 2.39 Å in the crystal)", "HSE06": -7.28, "DD-PBE0": -7.26, "r²SCAN": -8.39, "PBEsol": -7.11}, {"member": "Si_La, S = 1/2", "note": "on site 2 of O's 2 kinds (4 La at a mean 2.39 Å in the crystal)", "HSE06": -127.0, "DD-PBE0": -125.0, "r²SCAN": -138.0, "PBEsol": -107.0}, {"member": "Sr_La, S = 1/2", "note": "on site 2 of O's 2 kinds (4 La at a mean 2.39 Å in the crystal)", "HSE06": -90.2, "DD-PBE0": -88.8, "r²SCAN": -99.2, "PBEsol": -76.1}, {"member": "Zr_La, S = 1/2", "note": "on site 2 of O's 2 kinds (4 La at a mean 2.39 Å in the crystal); a small coupling of Zr is rough", "HSE06": -103.0, "DD-PBE0": -101.0, "r²SCAN": -113.0, "PBEsol": -87.2}], "agreement": {"margin": 1.0, "all methods": {"on_each_member's_sign": {"agree": 6, "disagree": 0}, "on_each_pair's_order": {"agree": 14, "disagree": 0, "too_close_to_tell": 1}}, "DD-PBE0 against HSE06": {"on_each_member's_sign": {"agree": 6, "disagree": 0}, "on_each_pair's_order": {"agree": 14, "disagree": 0, "too_close_to_tell": 1}, "mean_difference": 1.57, "mean_absolute_difference_as_percent_of_the_mean_size": 1.7, "mean_absolute_difference_in_changes_between_members_as_percent_of_their_mean_size": 1.6}, "r²SCAN against HSE06": {"on_each_member's_sign": {"agree": 6, "disagree": 0}, "on_each_pair's_order": {"agree": 14, "disagree": 0, "too_close_to_tell": 1}, "mean_difference": -8.69, "mean_absolute_difference_as_percent_of_the_mean_size": 9.2, "mean_absolute_difference_in_changes_between_members_as_percent_of_their_mean_size": 7.4}, "PBEsol against HSE06": {"on_each_member's_sign": {"agree": 6, "disagree": 0}, "on_each_pair's_order": {"agree": 14, "disagree": 0, "too_close_to_tell": 1}, "mean_difference": 14.8, "mean_absolute_difference_as_percent_of_the_mean_size": 15.7, "mean_absolute_difference_in_changes_between_members_as_percent_of_their_mean_size": 17.7}}}]}